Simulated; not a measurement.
{"title": "Diffusion of Sb through HfC, as an interstitial", "series": ["Guests in HfC, between the sites", "Sb in conducting carbides, between the sites"], "method": "Plane-wave PAW DFT in our DFT code, in a neutral periodic cell of the ideal crystal, of fixed size, at 0 K, with no zero-point energy or spin–orbit coupling. The learned potentials PET-MAD-S 1.6 and PET-OMat-S 1.0 proposed starting structures, and give none of the values. r²SCAN relaxed them with quicker settings: a 2×2×2 k-mesh, a smearing of 0.2 eV, coarser grids, larger cores for a host's late metals, and plane waves that fade out around 390 eV. r²SCAN's energies are single points at those structures, on a 5×5×5 mesh (interpolated from a coarser one) with that cutoff at 390 eV and a search for lower electronic and magnetic states, and are extrapolated from a smearing of 0.1 eV to none. PBEsol, RPBE and optB86b-vdW gave single points on the coarse mesh, with spin only where r²SCAN has moments and with those structures stretched to each one's own lattice, and take r²SCAN's correction for the mesh.", "search": "As the barrier was high, each potential led a search of its own. In the one that is kept, the potential found 13 forms and tried 88 paths between them. Over both, r²SCAN made 50 relaxations, screened the saddles that could matter by single points, and made 15 climbing-image elastic bands, from bent starts. No saddle's vibrations were calculated. The search lets the guest push out a host atom that stays near, but adds no other defect to the ideal crystal. This is diffusion through the perfect lattice, while in a real film grain boundaries are often much faster.", "definitions": "The migration barrier is the highest saddle of the lowest path found on which the guest can travel without end, over the defect's lowest form. The highest saddle over the guest's own element is the solution energy plus the barrier. The guest comes from rhombohedral Sb. The host's formation energy takes its carbon from diamond. A relaxation volume is by how much the defect would swell a free crystal, and directions are on the conventional cell's three axes.", "known_errors": "Interstitials' barriers in compounds haven't been checked against measurements. In tests, a final mesh 1.6 times as dense moved 9 barriers by 0.01 eV on average (0.4% of their size, and 0.03 eV at most), and 21 vacancies' formation energies by 0.03 eV on average (1.4% of their size, and 0.13 eV at most). Cells of twice the size moved 14 barriers by 0.09 eV on average (3.0% of their size, and 0.39 eV at most), and 12 vacancies' formation energies by 0.07 eV on average (2.3% of their size, and 0.29 eV at most). VASP in our DFT code's place moved 7 barriers by 0.01 eV on average (0.3% of their size, and 0.02 eV at most), and 4 vacancies' formation energies by 0.01 eV on average (0.3% of their size, and 0.02 eV at most). The search can miss a lower path or form. Of 53 routes that a test searched again, twice as hard and with other potentials, 4 ended with a saddle or a resting form over 0.1 eV lower, and 2 with one that much higher, by up to 23% of the barrier. ", "host": {"name": "HfC", "structure": "rock salt", "space_group": "Fm-3m (225)", "r²SCAN lattice constants, Å": [4.641, 4.641, 4.641], "r²SCAN bulk modulus, GPa": 245, "supercell": "128 sites, at least 13.13 Å from their images", "formation energy, eV per atom": {"r²SCAN": -1.14, "PBEsol": -1.0, "RPBE": -0.97, "optB86b-vdW": -1.05}, "r²SCAN mean Bader charges, e": {"Hf": 2.07, "C": -2.07}, "r²SCAN chemical potentials, in eV from the pure elements'": {"Hf-rich (where C vacancies cost nothing)": {"Hf": -0.84, "C": -1.44}, "C-rich": {"Hf": -2.28, "C": 0.0}}}, "values": {"migration barrier, eV": {"r²SCAN": 4.6, "PBEsol": 4.46, "RPBE": 4.45, "optB86b-vdW": 4.52}, "solution energy, eV": {"r²SCAN": 9.71, "PBEsol": 9.68, "RPBE": 9.36, "optB86b-vdW": 9.64}, "highest saddle over the guest's own element, eV": {"r²SCAN": 14.31, "PBEsol": 14.14, "RPBE": 13.81, "optB86b-vdW": 14.16}, "directions": "That barrier is for travel in all three dimensions.", "with the guest never resting on a host atom's site": {"lowest such form over the lowest of all, eV": {"r²SCAN": 3.0, "PBEsol": 3.01, "RPBE": 3.02, "optB86b-vdW": 3.12}, "migration barrier from that form, eV": {"r²SCAN": 1.6, "PBEsol": 1.45, "RPBE": 1.43, "optB86b-vdW": 1.4}}, "agreement": "r²SCAN, PBEsol, RPBE and optB86b-vdW put the migration barrier from 4.45 to 4.60 eV, a spread of 3% of r²SCAN's value."}, "rates": {"about": "Each is log₁₀ of a rate in s⁻¹, as ν exp(−E/kT) with that functional's energy. ν is 3.4 THz, the frequency in a sine-shaped well of the limiting hop's r²SCAN height, length and mass. That leaves out the entropy and the number of equivalent hops, which can add two or more decades, and an error of 0.1 eV is 0.75 decades at 400 °C.", "one interstitial's passages over the highest saddle": {"100 °C": {"r²SCAN": -49.6, "PBEsol": -47.7, "RPBE": -47.6, "optB86b-vdW": -48.5}, "400 °C": {"r²SCAN": -21.9, "PBEsol": -20.9, "RPBE": -20.8, "optB86b-vdW": -21.3}, "800 °C": {"r²SCAN": -9.1, "PBEsol": -8.4, "RPBE": -8.4, "optB86b-vdW": -8.7}}}, "the lowest form, in r²SCAN": {"form": "The guest is on a site of C, 0.09 Å from its centre. Empty or shared site: C (3.2 Å from the guest). An atom of C (2.7 Å from the guest) lies off the sites, 1.25 Å from an atom of C. An atom of C (3.6 Å from the guest) lies off the sites, 1.25 Å from an atom of C.", "guest's nearest atoms' distances, Å": {"Hf": [2.57, 2.58, 2.59, 2.59, 2.61, 2.61], "C": [2.71, 3.28, 3.28, 3.29, 3.29]}, "guest's Bader charge, e": -0.96, "guest's Bader volume, Å³": 21.3, "guest's moment, μB": 0.0, "relaxation volume, Å³": 33.0, "atoms around the guest (x y z from it, Å)": "Hf 2.57 0.09 0.06; Hf -2.57 0.08 0.06; Hf 0.00 0.18 -2.58; Hf 0.00 -2.56 0.41; Hf 0.00 0.08 2.60; Hf 0.00 2.61 0.03; C -0.01 -2.20 -1.59; C 2.36 -2.27 0.09; C -2.36 -2.27 0.09; C 2.34 0.08 -2.31; C -2.34 0.07 -2.31; C 0.00 2.42 -2.32; C -2.35 0.08 2.40; C 2.35 0.08 2.40; C -2.34 2.41 0.04; C 2.34 2.41 0.04; C 0.00 2.41 2.37; C 0.00 -2.26 2.54"}, "the highest saddle, in r²SCAN": {"on a hop in which": "the guest moves 2.33 Å", "guest's nearest atoms' distances, Å": {"C": [1.99, 1.99], "Hf": [2.37, 2.37]}, "guest's Bader charge, e": 0.65, "guest's Bader volume, Å³": 14.5, "guest's moment, μB": 0.0, "relaxation volume, Å³": 32.2, "atoms around the guest (x y z from it, Å)": "C 1.42 1.40 -0.01; C -1.40 -1.42 0.01; Hf -1.68 1.68 0.00; Hf 1.68 -1.68 0.00; C -1.20 1.20 -2.25; C -1.20 1.20 2.25; C 1.21 -1.21 -2.25; C 1.21 -1.21 2.25; Hf 1.22 1.20 -2.34; Hf -1.20 -1.22 2.35; Hf 1.22 1.21 2.35; Hf -1.21 -1.22 -2.35"}, "path": {"about": "Energies here are r²SCAN's with the quicker settings, over form A, which is the lowest with the final ones. These hops can be repeated without end, and each round advances the guest by 2.32 Å along [1 0 0] on average.", "forms": {"A": {"energy, eV": 0.0, "form": "The guest is on a site of C, 0.09 Å from its centre. Empty or shared site: C (3.2 Å from the guest). An atom of C (2.7 Å from the guest) lies off the sites, 1.25 Å from an atom of C. An atom of C (3.6 Å from the guest) lies off the sites, 1.25 Å from an atom of C."}, "B": {"energy, eV": 3.02, "form": "The guest lies off the sites, 2.0 Å from the nearest."}}, "hops": [{"from": "B", "to": "B", "in which": "the guest moves 2.33 Å", "top, eV": 4.6}]}, "run_times": ["r²SCAN relaxation of the perfect supercell, in our DFT code (128 atoms): 133 s on 16 vCPUs (AMD EPYC).", "r²SCAN single points at the full cutoff, on the fine mesh with a search for lower electronic states, and on the coarse mesh, in our DFT code (128 atoms): 695 s on 32 vCPUs (AMD EPYC).", "single points in PBEsol, RPBE, optB86b-vdW, in our DFT code (128 atoms): 339 s on 8 vCPUs (AMD EPYC).", "relaxations of a reference crystal or molecule in each functional, in our DFT code, 8 runs (2 to 8 atoms): 4 to 56 s each on 8 vCPUs (AMD EPYC).", "a search for forms and paths with the learned potential PET-OMat-S 1.0, which only proposes structures, 2 runs (129 atoms): 1,434 to 1,837 s each on 8 vCPUs (Intel Xeon).", "a stretch of the search for the lowest path, which is many r²SCAN relaxations and elastic bands, in our DFT code, 2 runs (129 atoms): 371 to 400 s each on one H100.", "a search for forms and paths with the learned potential PET-MAD-S 1.6, which only proposes structures (129 atoms): 4,080 s on 8 vCPUs (AMD EPYC).", "r²SCAN single points at the full cutoff, on the fine mesh with a search for lower electronic states, and on the coarse mesh, in our DFT code, 3 runs (129 atoms): 43 to 48 s each on one H100.", "single points in PBEsol, RPBE, optB86b-vdW, in our DFT code (129 atoms): 20 s on one H100."]}